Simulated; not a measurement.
{"series": "Single impacts of Ar at 25 eV on W(110), along the normal, aimed at point 1 of an evenly scattered sequence", "what_changes": "the surface's ending or coverage, and with it the atoms at the aim", "about": "These values are gathered from the members' own records, and the series may have further members that aren't given here. A pair of members is compared in the methods that have both. The methods disagree on it if two put it in opposite orders, each by more than any stated margin, and it's otherwise too close to tell if one is within that margin. Signs are counted likewise. A percentage is null where the mean size is within the margin. Agreement between methods doesn't show that they're right.", "quantities": [{"quantity": "the share of its energy that the projectile takes away, in %", "methods_and_checks": [{"for": ["bare W(110)"], "about": "Each value is from one trajectory of a neutral atom into a slab at rest, by Born–Oppenheimer dynamics in VASP in the functional that is named. In r²SCAN this method passed our check against measured scattering and trapping of noble gases on Pt and W, which doesn't test damage or sputtering. The periodic cells are small, which can change what leaves and the damage. Such cells were tested against much larger ones with Ar, on a learned potential. Where either cell lost an atom off its top, both lost as many in about 70%. The counts of broken bonds differed by 28% of their mean. Bonds are judged by distance."}, {"for": ["bare W(110), after adding 7.1 Cl per nm²", "bare W(110), after adding 14.2 F per nm²", "bare W(110), after adding 14.2 O per nm²"], "about": "Each value is from one trajectory of a neutral atom into a slab at rest, by Born–Oppenheimer dynamics in VASP in the functional that is named. It hasn't been checked against measurements. The periodic cells are small, which can change what leaves and the damage. Such cells were tested against much larger ones with Ar, on a learned potential. Where either cell lost an atom off its top, both lost as many in about 70%. The counts of broken bonds differed by 28% of their mean. Bonds are judged by distance."}], "members": [{"member": "bare W(110)", "note": "In r²SCAN: The Ar is reflected, and keeps 15.26 eV (61.0% of its energy). Nothing else leaves within 312 fs. No bond is left broken or new.", "r²SCAN": 61.0}, {"member": "bare W(110), after adding 7.1 Cl per nm²", "note": "In r²SCAN: The Ar is reflected, and keeps 6.21 eV (24.8% of its energy). Nothing else leaves within 253 fs. Once relaxed, atoms of the slab that have moved by over 1 Å: 6 Cl (the deepest began 1.9 Å above the host's top). The furthest move is 2.32 Å. Bonds between its remaining atoms that are broken: 8 W–Cl. New ones: 7 W–Cl (2.46 to 2.74 Å).", "r²SCAN": 24.8}, {"member": "bare W(110), after adding 14.2 F per nm²", "note": "In r²SCAN: The Ar is reflected, and keeps 5.25 eV (21.0% of its energy). Nothing else leaves within 537 fs. No bond is left broken or new.", "r²SCAN": 21.0}, {"member": "bare W(110), after adding 14.2 O per nm²", "note": "In r²SCAN: The Ar is reflected, and keeps 4.76 eV (19.0% of its energy). Nothing else leaves within 657 fs. No bond is left broken or new.", "r²SCAN": 19.0}]}, {"quantity": "the projectile's greatest depth beneath the top layer of W atoms, in Å", "methods_and_checks": [{"for": ["bare W(110)"], "about": "Each value is from one trajectory of a neutral atom into a slab at rest, by Born–Oppenheimer dynamics in VASP in the functional that is named. In r²SCAN this method passed our check against measured scattering and trapping of noble gases on Pt and W, which doesn't test damage or sputtering. That layer's height is the one above which the slab at rest has about one such atom per 30 Å²."}, {"for": ["bare W(110), after adding 7.1 Cl per nm²", "bare W(110), after adding 14.2 F per nm²", "bare W(110), after adding 14.2 O per nm²"], "about": "Each value is from one trajectory of a neutral atom into a slab at rest, by Born–Oppenheimer dynamics in VASP in the functional that is named. It hasn't been checked against measurements. That layer's height is the one above which the slab at rest has about one such atom per 30 Å²."}], "members": [{"member": "bare W(110)", "note": "Its highest W, which is bonded to 10 W, lies 0.0 Å above that layer, and its highest atom of any kind 0.0 Å.", "r²SCAN": -1.12}, {"member": "bare W(110), after adding 7.1 Cl per nm²", "note": "Its highest W, which is bonded to 10 W and 2 Cl, lies 0.0 Å above that layer, and its highest atom of any kind 2.0 Å.", "r²SCAN": -1.42}, {"member": "bare W(110), after adding 14.2 F per nm²", "note": "Its highest W, which is bonded to 10 W and 3 F, lies 0.0 Å above that layer, and its highest atom of any kind 1.6 Å.", "r²SCAN": -0.92}, {"member": "bare W(110), after adding 14.2 O per nm²", "note": "Its highest W, which is bonded to 10 W and 3 O, lies 0.0 Å above that layer, and its highest atom of any kind 1.2 Å.", "r²SCAN": -1.28}]}, {"quantity": "the greatest kinetic energy of any of the slab's atoms, in eV", "methods_and_checks": [{"for": ["bare W(110)"], "about": "Each value is from one trajectory of a neutral atom into a slab at rest, by Born–Oppenheimer dynamics in VASP in the functional that is named. In r²SCAN this method passed our check against measured scattering and trapping of noble gases on Pt and W, which doesn't test damage or sputtering."}, {"for": ["bare W(110), after adding 7.1 Cl per nm²", "bare W(110), after adding 14.2 F per nm²", "bare W(110), after adding 14.2 O per nm²"], "about": "Each value is from one trajectory of a neutral atom into a slab at rest, by Born–Oppenheimer dynamics in VASP in the functional that is named. It hasn't been checked against measurements."}], "members": [{"member": "bare W(110)", "r²SCAN": 6.98}, {"member": "bare W(110), after adding 7.1 Cl per nm²", "r²SCAN": 5.05}, {"member": "bare W(110), after adding 14.2 F per nm²", "r²SCAN": 5.22}, {"member": "bare W(110), after adding 14.2 O per nm²", "r²SCAN": 3.28}]}, {"quantity": "the potential energy at the step with the greatest force on the projectile, in eV", "methods_and_checks": ["Single points in VASP on structures from one r²SCAN trajectory for each member, counted from the slab at rest and the projectile far away. All the methods share those structures, and what an impact leaves is partly chance, so their agreement doesn't make a jump between members a trend. No such energy has been checked against a measurement."], "members": [{"member": "bare W(110)", "r²SCAN": 16.57, "r²SCAN+rVV10": 16.35, "PBEsol": 15.63, "RPBE": 17.31}, {"member": "bare W(110), after adding 7.1 Cl per nm²", "r²SCAN": 12.19, "r²SCAN+rVV10": 11.93, "PBEsol": 11.07, "RPBE": 13.11}, {"member": "bare W(110), after adding 14.2 F per nm²", "r²SCAN": 14.95, "r²SCAN+rVV10": 14.65, "PBEsol": 13.82, "RPBE": 16.1}, {"member": "bare W(110), after adding 14.2 O per nm²", "r²SCAN": 20.16, "r²SCAN+rVV10": 19.91, "PBEsol": 19.04, "RPBE": 21.3}], "agreement": {"margin": 0.2, "all methods": {"on_each_member's_sign": {"agree": 4, "disagree": 0}, "on_each_pair's_order": {"agree": 6, "disagree": 0}}, "r²SCAN+rVV10 against r²SCAN": {"on_each_member's_sign": {"agree": 4, "disagree": 0}, "on_each_pair's_order": {"agree": 6, "disagree": 0}, "mean_difference": -0.257, "mean_absolute_difference_as_percent_of_the_mean_size": 1.6, "mean_absolute_difference_in_changes_between_members_as_percent_of_their_mean_size": 1.0}, "PBEsol against r²SCAN": {"on_each_member's_sign": {"agree": 4, "disagree": 0}, "on_each_pair's_order": {"agree": 6, "disagree": 0}, "mean_difference": -1.08, "mean_absolute_difference_as_percent_of_the_mean_size": 6.7, "mean_absolute_difference_in_changes_between_members_as_percent_of_their_mean_size": 2.2}, "RPBE against r²SCAN": {"on_each_member's_sign": {"agree": 4, "disagree": 0}, "on_each_pair's_order": {"agree": 6, "disagree": 0}, "mean_difference": 0.988, "mean_absolute_difference_as_percent_of_the_mean_size": 6.2, "mean_absolute_difference_in_changes_between_members_as_percent_of_their_mean_size": 5.7}}}]}